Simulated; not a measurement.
{"reaction": "RuCp2 + Si(NH2)(OSiH3)3 → Ru(NH2)Cp + Si(OSiH3)3(cyclo[CHCHCHCHCH])", "site": "Si(NH2)(OSiH3)3 stands for an amino group on oxide. The surface is silicon oxynitride.", "what": "Exchange. It breaks Ru–C and Si–N, and makes Ru–N and Si–C.", "abbreviations": {"Cp": "cyclopentadienyl, C5H5"}, "about": "In area-selective deposition, unwanted growth often starts at a few sites or flaws of the surface that should stay bare. This is one first reaction at such a site, of a precursor, a fragment of one, an inhibitor, a co-reactant or a by-product. The second reactant is a small molecule that stands for one site of a surface, and its other groups only cap the bonds that would go on into the solid. It's free in the gas, so it lacks the solid's stiffness, crowding and neighbouring sites, and a cap that bends round and binds can set a value or a trend. Each molecule is taken as a monomer, though some dimerise, as many of Al's do. The entropies and rates are those of two free molecules, so they don't give a chance of sticking to a surface. The reaction was listed by rule, so the same pair may react faster in another way, and its molecules may never have been made. A complex may be held by a cap, and needn't be the lowest. Formulas show which atoms were joined at the start, and no multiple bonds.", "method": {"program": "PySCF 2.15.1, in Gaussian basis sets with density fitting. Elements beyond Kr have scalar-relativistic core potentials, and lighter ones no relativity.", "search": "The learned potential OrbMol-v2 searched each molecule's shapes, conformers and spins. It sought the path from random guesses with the bonds half made, and by drawing the free molecules together, and followed each saddle down on both sides. Isomers of one complex are taken to interconvert freely.", "structures": "The lowest few forms of each molecule and the lowest path's saddles were relaxed in ωB97X-D3(BJ), in def2-TZVP with def2-SVP on C and H. So were that path's intermediates, and the reactants' complex and the deepest one where the potential binds them by over 34 kJ/mol, in one whole spin. That functional also gave the harmonic vibrations (by finite differences), the dipoles, the Mayer bond orders and the Hirshfeld charges, whose free atoms are spherical, spin-restricted Hartree–Fock ones.", "energies": "Single points on those structures in def2-TZVPD, with no counterpoise correction. ωB97M-V is the main method, and each molecule has the spin that is lowest in it. Open shells are unrestricted, and so is a singlet saddle, pair's complex or molecule with a partly filled d shell, where ωB97X-D3(BJ) finds that lower. Those states were tested for stability only in that functional, from which the others start. The d⁰ molecules of Cr, Ru and Os were tested too, unless a doubt says otherwise, but are taken as open shells only where all four functionals prefer that by 8 kJ/mol or more, since exact exchange favours it. Other singlet molecules are restricted and untested. r²SCAN has no exact exchange, and usually puts barriers too low. Spin–orbit coupling is left out, but for the levels of free O, OH and halogen atoms, which are from separate first-order PBE0 runs in our DFT code.", "thermal_terms": "Ideal gases at 1 bar, of rigid rotors with unscaled harmonic vibrations, each in one conformer. The entropy of modes under about 100 cm⁻¹ is damped by Grimme's formula. All the methods share these terms.", "rates": "Transition-state theory from the free reactants over each saddle, with Eckart's tunnelling. That is in series with their meeting, as hard spheres 5 Å across, and with the products' parting, by detailed balance with such a meeting (or for a single product, with its falling apart at kT/h). They're forward rates, in the limit of high pressure, with any complex in a steady state. An error of 10 kJ/mol changes one eightfold at 300 °C. The shared entropies' error can be tenfold too, and isn't in the spread."}, "known_errors": ["Against measurements on small molecules, ωB97M-V missed three of our five marks. Its reaction enthalpies are off by 7 kJ/mol on average (8%) in 27 cases with no transition metal, which passed, and by 20 (24%) in 14 with one, which missed. Its 16 rates of abstraction are off threefold on average, which passed. Its 12 other rates are off twentyfold, and their changes between like cases by 106%, which missed. The worst are its only two of transition metals: Ti(NMe2)4 with NH3 is ten million times too slow, for no known reason, and Fe(CO)4 with H2, which changes spin, 20,000 times too fast. Its 20 activation energies are off by 7 kJ/mol (42%), which missed. In that order CCSD(T), which lacks that Ti case, is off by 6%, 16%, elevenfold, eightfold and 21%. Four more cases have no calculated rate. Nearly all the rates are of silanes and germanes, and none is of Mo, W, Ru, Rh or Ir, nor of an exchange between centres, a silylation, an addition to an oxo or a transfer of O.", "In 47 random cases with a rate, most of them small, a separate search from other random starts gave one over ten times higher in 1 (2%), by 300,000 times, and over ten times lower in 2.", "DFT refines only the potential's lowest saddle for a stage, unless that fails. ", "No site's model was checked against a measurement on a surface. So a small difference between two sites may be chance."], "molecules": {"RuCp2": {"spin": "singlet", "reacting_bonds": ["Ru–C 2.17 Å, order 0.49; summed over that group's 5 donor atoms, 2.44"], "charges_e": ["Ru +0.30"], "dipole_D": 0.0, "symmetry_number": 10}, "Si(NH2)(OSiH3)3": {"spin": "singlet", "reacting_bonds": ["Si–N 1.70 Å, order 1.31"], "charges_e": ["Si +0.58"], "dipole_D": 1.16, "symmetry_number": 1}, "Ru(NH2)Cp": {"spin": "singlet", "reacting_bonds": ["Ru–N 1.90 Å, order 0.90"], "charges_e": ["Ru +0.33"], "dipole_D": 0.41, "symmetry_number": 1}, "Si(OSiH3)3(cyclo[CHCHCHCHCH])": {"spin": "singlet", "reacting_bonds": ["Si–C 1.87 Å, order 0.98"], "charges_e": ["Si +0.56"], "dipole_D": 0.71, "symmetry_number": 1}}, "reaction_enthalpy_at_298_K_kJ_mol": {"ωB97M-V": 337.0, "PW6B95-D3(BJ)": 337.2, "PBE0-D3(BJ)": 330.8, "r²SCAN-D4": 326.2, "range": "11.0 kJ/mol, 3% of their mean size", "signs": "agree"}, "of_which_zero_point_kJ_mol": -4.5, "reaction_entropy_at_298_K_J_mol_K": 27.0, "ωB97M-V_reaction_free_energy_at_1_bar_kJ_mol": {"100 °C": 327.0, "200 °C": 324.3, "300 °C": 321.7, "400 °C": 319.0}, "paths": [{"whole_spin": "singlet", "tries": 124, "path": "The lowest found. A lower one may exist.", "stages": [{"saddle_between": "the reactants' complex and an intermediate with both the old and the new bonds, by descents in DFT", "imaginary_mode_cm-1": "173i", "enthalpy_over_the_free_reactants_at_298_K_kJ_mol": {"ωB97M-V": 218.8, "PW6B95-D3(BJ)": 211.3, "PBE0-D3(BJ)": 209.3, "r²SCAN-D4": 205.1, "range": "13.7 kJ/mol, 6% of their mean size", "signs": "agree"}, "of_which_zero_point_kJ_mol": 7.7, "entropy_at_298_K_J_mol_K": -214.9, "parting": ["Ru–C 2.16 Å, order 0.47; summed over that group's 5 donor atoms, 1.29", "Si–N 1.81 Å, order 0.96"], "forming": ["Ru–N 2.14 Å, order 0.46", "Si–C 2.19 Å, order 0.54"], "charge_on_the_first_reactants_atoms_e": 0.24, "structure_Å": "Ru 0.00 0.00 0.00; C -1.82 0.09 -1.12; H -2.34 -0.80 -1.48; C -2.00 0.73 0.15; H -2.73 0.46 0.92; C -1.07 1.83 0.21; H -0.95 2.52 1.05; C -0.34 1.87 -1.02; H 0.43 2.59 -1.28; C -0.79 0.77 -1.83; H -0.40 0.50 -2.81; C 2.02 -1.37 1.79; H 1.98 -2.06 2.64; C 1.68 -0.01 1.84; H 1.39 0.54 2.73; C 2.01 0.57 0.55; H 2.13 1.64 0.35; C 2.34 -0.49 -0.31; H 2.72 -0.37 -1.32; C 2.42 -1.73 0.48; H 3.18 -2.50 0.32; N -0.24 -2.09 0.38; H -1.17 -2.39 0.10; H -0.12 -2.30 1.36; Si 0.97 -2.85 -0.72; O 1.09 -4.37 -0.07; Si 1.99 -5.62 -0.63; H 3.44 -5.29 -0.58; H 1.74 -6.79 0.25; H 1.63 -5.98 -2.03; O -0.21 -2.84 -1.93; Si 0.02 -2.76 -3.54; H 0.77 -1.54 -3.95; H 0.70 -3.95 -4.10; H -1.34 -2.67 -4.16; O 2.20 -2.89 -1.88; Si 3.70 -2.82 -2.50; H 3.93 -4.00 -3.37; H 4.73 -2.81 -1.42; H 3.86 -1.58 -3.30"}, {"saddle_between": "an intermediate with both the old and the new bonds and the products' complex, by descents in DFT", "imaginary_mode_cm-1": "66i", "enthalpy_over_the_free_reactants_at_298_K_kJ_mol": {"ωB97M-V": 246.7, "PW6B95-D3(BJ)": 252.1, "PBE0-D3(BJ)": 241.9, "r²SCAN-D4": 232.9, "range": "19.2 kJ/mol, 8% of their mean size", "signs": "agree"}, "of_which_zero_point_kJ_mol": 10.3, "entropy_at_298_K_J_mol_K": -243.3, "parting": ["Ru–C 2.17 Å, order 0.63; summed over that group's 5 donor atoms, 1.22", "Si–N 2.87 Å, order 0.05"], "forming": ["Ru–N 2.07 Å, order 0.66", "Si–C 1.87 Å, order 1.02"], "other_bonds_between_the_two": ["Ru–O 2.28 Å, order 0.21"], "charge_on_the_first_reactants_atoms_e": 0.26, "structure_Å": "Ru 0.00 0.00 0.00; C -1.65 0.23 -3.16; H -2.19 -0.34 -3.92; C -2.29 0.76 -1.91; H -3.11 1.46 -2.12; C -1.14 1.43 -1.17; H -1.31 2.31 -0.55; C 0.04 1.18 -1.91; H 0.94 1.80 -1.85; C -0.32 0.47 -3.15; H 0.39 0.17 -3.92; C 0.65 0.93 1.87; H 0.05 1.53 2.55; C 1.41 1.42 0.78; H 1.45 2.46 0.45; C 2.12 0.31 0.17; H 2.81 0.36 -0.66; C 1.82 -0.85 0.95; H 2.18 -1.86 0.75; C 0.90 -0.50 1.96; H 0.46 -1.18 2.68; N -0.37 -1.68 -1.15; H -0.14 -1.55 -2.12; H 0.27 -2.41 -0.83; Si -3.00 -0.57 -0.80; O -3.14 -2.06 -1.39; Si -2.12 -3.39 -1.29; H -3.16 -4.46 -1.43; H -1.24 -3.66 -2.46; H -1.53 -3.67 0.04; O -2.13 -0.53 0.63; Si -2.66 0.11 2.06; H -1.72 -0.28 3.13; H -2.72 1.59 1.97; H -4.00 -0.43 2.39; O -4.51 -0.10 -0.37; Si -5.88 -0.97 -0.08; H -6.52 -1.35 -1.36; H -6.80 -0.10 0.70; H -5.57 -2.18 0.71"}], "lowest_complexes_found": [{"what": "the reactants' complex", "enthalpy_over_the_free_reactants_at_298_K_kJ_mol": {"ωB97M-V": -33.7, "PW6B95-D3(BJ)": -35.0, "PBE0-D3(BJ)": -33.6, "r²SCAN-D4": -30.8, "range": "4.2 kJ/mol, 13% of their mean size", "signs": "agree"}, "entropy_at_298_K_J_mol_K": -176.6, "parting": ["Ru–C 2.16 Å, order 0.49; summed over that group's 5 donor atoms, 2.47", "Si–N 1.69 Å, order 1.35"], "forming": ["Ru–N 3.88 Å, order 0.00", "Si–C 3.83 Å, order 0.00"], "charge_on_the_first_reactants_atoms_e": 0.04}, {"what": "an intermediate with both the old and the new bonds", "enthalpy_over_the_free_reactants_at_298_K_kJ_mol": {"ωB97M-V": 172.7, "PW6B95-D3(BJ)": 170.8, "PBE0-D3(BJ)": 158.8, "r²SCAN-D4": 153.8, "range": "18.9 kJ/mol, 12% of their mean size", "signs": "agree"}, "entropy_at_298_K_J_mol_K": -227.1, "parting": ["Ru–C 2.14 Å, order 0.53; summed over that group's 5 donor atoms, 2.35", "Si–N 1.94 Å, order 0.86"], "forming": ["Ru–N 2.11 Å, order 0.63", "Si–C 1.89 Å, order 0.94"], "charge_on_the_first_reactants_atoms_e": 0.35}]}], "rates": {"°C": [100, 200, 300, 400], "log10_rate_constant_cm3_per_molecule_and_s": {"ωB97M-V": [-55.4, -46.1, -41.0, -37.4], "PW6B95-D3(BJ)": [-55.5, -46.6, -41.5, -37.8], "PBE0-D3(BJ)": [-54.6, -45.5, -40.5, -37.1], "r²SCAN-D4": [-53.9, -44.6, -39.7, -36.4], "range": [1.6, 2.0, 1.8, 1.4]}, "ωB97M-V_log10_chance_per_collision": [-45.8, -36.5, -31.4, -27.9], "ωB97M-V_limited_at_300_°C_by": "a saddle", "ωB97M-V_tunnelling_factor_at_the_highest_saddle": [1.0, 1.0, 1.0, 1.0]}, "doubts": ["Some of these results are doubtful; see the notes after them."], "notes_on_the_results": {"doubts": ["The highest saddle is also held by another of the model's groups (Ru–O 2.28 Å, order 0.21; N–Si 2.45 Å, order 0.30). Unless that is a neighbouring group of the site itself, a surface may not offer it, so the saddle may lie too low."]}, "run_times": ["search over shapes, conformers and spins, with the learned potential OrbMol-v2, 3 runs (14 to 21 atoms): 63 to 160 s each on 4 vCPUs (AMD EPYC, Intel Xeon).", "ωB97X-D3(BJ) relaxations and vibrations, and single points in four functionals, in PySCF, 2 runs (14 to 21 atoms): 1,010 to 1,878 s each on 8 vCPUs (AMD EPYC).", "ωB97X-D3(BJ) relaxations and vibrations, and single points in four functionals, in PySCF, 2 runs (19 to 26 atoms): 1,183 to 2,479 s each on 16 vCPUs (AMD EPYC).", "search over shapes, conformers and spins, with the learned potential OrbMol-v2 (26 atoms): 172 s on 16 vCPUs (AMD EPYC).", "search for a reaction's path, with the learned potential OrbMol-v2 (40 atoms): 4,235 s on 16 vCPUs (AMD EPYC).", "ωB97X-D3(BJ) saddle search and vibrations, and single points in four functionals, in PySCF, 2 runs (40 atoms): 28,834 to 35,690 s each on 32 vCPUs (Intel Xeon).", "ωB97X-D3(BJ) relaxation of a complex, its vibrations, and single points in four functionals, in PySCF, 2 runs (40 atoms): 13,181 to 19,165 s each on 32 vCPUs (Intel Xeon)."]}